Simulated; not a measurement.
{"material": "F-43m BP(111)B on P2₁/m V₂O₅(001)", "family": "junctions of semiconductors and insulators", "design": {"substrate": "V2O5", "film": "BP", "fit": 1}, "method": "One abrupt interface between two stoichiometric slabs in vacuum, at 0 K, with the film strained to the substrate. Indices are on the axes of each space group's standard setting. Each crystal was relaxed beforehand in r²SCAN+rVV10 in VASP. The learned potential PET-MAD ranked its faces and endings, and with D3 chose the arrangement, and but for magnetic metals and some other magnets set the film's thinning and inner displacements and each slab's far face, which DFT holds as they are. r²SCAN+rVV10 in our DFT code (PAW, 480 eV, dipole correction) relaxed up to 6 Å on each side of the interface, and the same atoms of each slab alone, for up to three pairs of endings. The values are those of the pair whose joined cell has the lowest energy in that DFT, once their unlike far faces are allowed for. The joined cells have the same atoms, and what one far face costs more than another is taken from single points of the same method, on slabs as wide as one repeat of the ending, which have those far faces, as the potential relaxed them, under the same top. Band edges are those of the unstrained bulk crystals in HSE06, plus any spin–orbit shift, lined up by the atoms' potentials in each slab's middle, and followed to the interface along any field there.", "check_against_measurements": {"summary": "The valence offsets were compared with published measurements on 103 pairs, whatever face was measured, and the conduction offsets on 40, many of them derived from measured gaps. They were 0.91 and 0.93 eV off (root mean square). Half of the valence offsets were within 0.38 eV, but 19 missed by over 1 eV, and the worst by 3.9 eV. Sorted afterwards, those with a face that is said to be made neutral by a partly filled plane, or with a warning of a field, did no better than predicting no change, and those with a gap of over 6 eV were about 1.2 eV off. The work and the dipole are unchecked. About a fifth of the library was added after this comparison: most of its magnets, ordered alloys and semimetals, every crystal of over 24 atoms, and those with Pr, Nd or a noble gas.", "properties": {"valence offset": {"bar": "missed, with a mean error in a change of 0.92 eV, against a bar of 0.35 and 1.76 for predicting no change", "least_change_taken_as_resolved": "0.95 eV"}, "conduction offset": {"bar": "missed, with a mean error in a change of 0.70 eV, against a bar of 0.35 and 1.42 for predicting no change", "least_change_taken_as_resolved": "0.95 eV"}}}, "known_limit": "Our DFT code often warns that a k-mesh, which is shifted off Γ, lacks the crystal's symmetry. For 107 bulk crystals with that warning, the HSE06 gaps were within 0.1 eV of VASP's. Its effect on the slabs is untested.", "warnings": ["Nothing tests how far the two crystals would react in time, or whether this interface could be grown. Other faces, endings or oxygen contents can give very different values."], "caution": "Some of these results are doubtful; see the notes after them.", "substrate": {"formula": "V2O5", "space_group": "P2_1/m", "lattice_lengths_A": [6.248, 3.549, 6.996], "face": "(001)", "cells_in_the_ending": 1, "outer_planes_before_relaxing": "O, VO at 1.5 Å, O₂ at 2.2 Å, V at 2.8 Å", "on_the_relaxed_bare_face": "each element's outermost atom lies at a depth of 0.0 Å for O and 1.5 Å for V", "hse06_gap_eV": 2.83, "r2scan_rvv10_gap_without_spin_orbit_coupling_eV": 1.75, "spin_orbit_coupling_included": false, "bare_ionisation_energy_eV": 9.76, "bare_electron_affinity_eV": 6.94}, "film": {"formula": "BP", "space_group": "F-43m", "lattice_lengths_A": [4.527, 4.527, 4.527], "face": "(111)B", "cells_in_the_ending": 4, "outer_planes_before_relaxing": "B, P₄ at 2.0 Å, B₄ at 2.6 Å", "on_the_relaxed_bare_face": "each element's outermost atom lies at a depth of 0.0 Å for B and 0.5 Å for P", "note": "The lattice lengths are the unstrained crystal's, and the bare levels the strained film's.", "hse06_gap_eV": 1.95, "r2scan_rvv10_gap_without_spin_orbit_coupling_eV": 1.38, "spin_orbit_coupling_included": false, "bare_ionisation_energy_eV": 5.42, "bare_electron_affinity_eV": 3.48}, "fit": "8 cells of BP(111)B on 3 of V₂O₅(001), with [10-1] along [100], in 66.5 Å² and 270 atoms; the film is strained by −2.4% and −4.0% in the plane and +0.8% along its normal", "values": {"valence_offset_eV": 2.08, "conduction_offset_eV": 1.2, "work_of_separation_J_per_m2": 1.24, "shortest_distance_across_A": 1.34, "interface_dipole_eV": -2.26, "alignment": "staggered (type II), with the lower conduction edge in V₂O₅ and the higher valence edge in BP"}, "standard_errors": {"valence_offset_eV": 0.2, "conduction_offset_eV": 0.2, "interface_dipole_eV": 0.2}, "definitions": {"valence_offset_eV": "The film's valence edge less the substrate's.", "conduction_offset_eV": "The film's conduction edge less the substrate's.", "work_of_separation_J_per_m2": "The energy to part the interface into two relaxed slabs, with the film still strained.", "shortest_distance_across_A": "The shortest distance between an atom of the substrate and one of the film.", "interface_dipole_eV": "How far joining raises the film's levels against the substrate's, from where a common vacuum level puts them.", "standard_errors": "Rough allowances for tied endings, a field in a slab, charge in r²SCAN's bands or a semimetal's gap on the k-mesh. They aren't statistical, and leave out the method's own error."}, "search": ["the learned potential PET-MAD, with D3's dispersion, relaxed 32 placings of 2 pairs of endings, and has a work of separation of 1.61 J/m² for this one", "V₂O₅ ends, before relaxing and in one cell of its face, in O, VO at 1.5 Å, O₂ at 2.2 Å, V at 2.8 Å", "BP(111)B is made neutral by a partly filled outer plane, and ends, before relaxing and in 4 cells of its face, in B, P₄ at 2.0 Å, B₄ at 2.6 Å"], "other_endings": ["in the same DFT with BP ending in P₃, B₄ at 0.7 Å, P₄ at 2.6 Å, which ranks 0.69 J/m² behind: valence offset +2.51 eV, conduction offset +1.63 eV and work of separation 1.07 J/m², with P–O nearest across (its joined cell's furthest atom, of B, moved 0.74 Å; less sure, for a field in a slab, charge in r²SCAN's own bands and states deep in a bare slab's gap)"], "bonding": "shortest distance across 1.34 Å (B–O, the film's atom first); contacts within 1.17 times their covalent radii and 0.7 Å of both atoms' shortest: B–O 6.0 per nm² at 1.34–1.40 Å", "structure": {"cell_A": [[0.0, 6.248, 0.0], [-10.647, 0.0, 0.0], [0.0, 0.0, 57.6]], "symbols": "O O V O O V O O V O O V O O O O V O O V O O V O O V O O O O V O O V O O V O O V O O O O V O O V O O V O O V O O O O V O O V O O V O O V O O O O V O O V O O V O O V O O O O V O O V O O V O O V O O O O V O O V O O V O O V O O O O V O O V O O V O O V O O B B B P P P P B B B B P P P P B B B B P P P P B B B B P P P P B B B B P P P P B B B B P P P P B B B B P P P P B B B B P P P P B B B B P P P P B B B B P P P P B B B B P P P P B B B B P P P P B B B B P P P P B B B B P P P P B B B B P P P P B B B B P P P P B B B B P P P P B B B B P P P P B", "substrate_atoms": 126, "positions_from_the_learned_potential_A": [[-4.43, 1.88, 6.53], [-4.44, 5.88, 7.92], [-4.43, 1.48, 8.04], [-6.21, 1.51, 8.65], [-4.44, 3.38, 8.78], [-4.44, 4.91, 9.34], [-6.21, 5.21, 9.8], [-4.44, 0.82, 10.28], [-6.21, 1.13, 10.72], [-6.21, 2.66, 11.25], [-4.44, 4.53, 11.43], [-6.21, 4.57, 12.03], [-6.21, 0.15, 12.16], [-4.44, 1.95, 13.53], [-6.21, 4.15, 13.54], [-4.44, 5.95, 14.91], [-4.44, 1.55, 15.05], [-6.21, 1.56, 15.65], [-4.44, 3.43, 15.81], [-4.44, 4.97, 16.34], [-6.21, 5.29, 16.81], [-4.44, 0.85, 17.25], [-6.21, 1.16, 17.72], [-6.21, 2.71, 18.25], [-4.44, 4.58, 18.41], [-6.21, 4.58, 19.01], [-6.21, 0.19, 19.15], [-4.44, 1.99, 20.52], [-6.21, 4.18, 20.53], [-4.36, 6.0, 21.94], [-4.42, 1.71, 22.05], [-6.17, 1.6, 22.65], [-4.39, 3.5, 22.83], [-4.44, 5.07, 23.31], [-6.19, 5.27, 23.82], [-4.42, 0.85, 24.37], [-6.22, 1.27, 24.65], [-6.18, 2.78, 25.21], [-4.47, 4.63, 25.58], [-6.24, 4.75, 25.81], [-6.28, 0.23, 26.12], [-6.79, 4.12, 27.38], [-0.88, 1.88, 6.53], [-0.89, 5.88, 7.92], [-0.89, 1.48, 8.04], [-2.66, 1.51, 8.65], [-0.89, 3.38, 8.78], [-0.89, 4.91, 9.34], [-2.66, 5.21, 9.8], [-0.89, 0.82, 10.28], [-2.67, 1.13, 10.72], [-2.66, 2.66, 11.25], [-0.89, 4.53, 11.43], [-2.66, 4.57, 12.03], [-2.66, 0.15, 12.16], [-0.89, 1.95, 13.53], [-2.66, 4.15, 13.54], [-0.89, 5.95, 14.91], [-0.89, 1.55, 15.05], [-2.66, 1.56, 15.65], [-0.89, 3.43, 15.81], [-0.89, 4.97, 16.34], [-2.66, 5.29, 16.81], [-0.89, 0.85, 17.25], [-2.66, 1.16, 17.72], [-2.66, 2.71, 18.25], [-0.89, 4.58, 18.41], [-2.66, 4.58, 19.01], [-2.66, 0.19, 19.15], [-0.89, 1.99, 20.52], [-2.66, 4.18, 20.53], [-0.97, 6.0, 21.98], [-0.91, 1.68, 22.05], [-2.66, 1.61, 22.74], [-0.93, 3.48, 22.83], [-0.89, 5.04, 23.33], [-2.67, 5.3, 24.01], [-0.91, 0.87, 24.39], [-2.66, 1.13, 24.73], [-2.67, 2.74, 25.37], [-0.85, 4.63, 25.48], [-2.66, 4.42, 25.78], [-2.66, 0.35, 26.54], [-2.6, 4.58, 27.61], [-7.98, 1.88, 6.53], [-7.99, 5.88, 7.92], [-7.98, 1.48, 8.04], [-9.76, 1.51, 8.65], [-7.99, 3.38, 8.78], [-7.99, 4.91, 9.34], [-9.76, 5.21, 9.8], [-7.99, 0.82, 10.28], [-9.76, 1.13, 10.72], [-9.76, 2.66, 11.25], [-7.99, 4.53, 11.43], [-9.76, 4.57, 12.03], [-9.76, 0.15, 12.16], [-7.99, 1.95, 13.53], [-9.76, 4.15, 13.54], [-7.99, 5.95, 14.91], [-7.99, 1.55, 15.05], [-9.76, 1.56, 15.65], [-7.99, 3.43, 15.81], [-7.99, 4.97, 16.34], [-9.76, 5.29, 16.81], [-7.99, 0.85, 17.25], [-9.76, 1.16, 17.72], [-9.76, 2.71, 18.25], [-7.99, 4.58, 18.41], [-9.76, 4.58, 19.01], [-9.76, 0.19, 19.15], [-7.99, 1.99, 20.52], [-9.76, 4.18, 20.53], [-7.97, 6.0, 21.89], [-7.98, 1.62, 22.03], [-9.79, 1.59, 22.65], [-7.99, 3.45, 22.72], [-7.99, 4.98, 23.25], [-9.77, 5.28, 23.8], [-7.98, 0.95, 24.24], [-9.75, 1.27, 24.64], [-9.78, 2.78, 25.21], [-7.99, 4.64, 25.18], [-9.72, 4.75, 25.81], [-9.69, 0.22, 26.12], [-9.19, 4.11, 27.38], [-7.96, 0.34, 51.07], [-10.56, 1.86, 51.06], [-7.96, 3.38, 51.07], [-9.78, 3.52, 50.86], [-6.93, 1.86, 50.86], [-9.79, 0.2, 50.86], [-7.06, 4.99, 50.8], [-7.04, 1.86, 48.83], [-9.72, 3.43, 48.83], [-7.05, 4.98, 48.76], [-9.72, 0.29, 48.83], [-8.84, 4.98, 48.14], [-6.17, 3.42, 48.14], [-8.83, 1.86, 48.17], [-6.17, 0.3, 48.14], [-6.18, 3.42, 46.19], [-8.84, 4.98, 46.19], [-6.18, 0.29, 46.19], [-8.84, 1.86, 46.19], [-7.96, 0.29, 45.51], [-10.62, 1.86, 45.51], [-7.96, 3.42, 45.51], [-10.62, 4.98, 45.51], [-10.61, 1.86, 43.56], [-7.95, 0.29, 43.56], [-10.61, 4.98, 43.56], [-7.95, 3.42, 43.56], [-7.07, 1.86, 42.88], [-9.73, 3.42, 42.88], [-7.07, 4.98, 42.88], [-9.73, 0.29, 42.88], [-9.72, 3.42, 40.92], [-7.06, 1.86, 40.92], [-9.72, 0.29, 40.92], [-7.06, 4.98, 40.92], [-6.18, 3.42, 40.24], [-8.84, 4.98, 40.24], [-6.18, 0.29, 40.24], [-8.84, 1.86, 40.24], [-8.84, 4.98, 38.29], [-6.18, 3.42, 38.29], [-8.84, 1.86, 38.29], [-6.18, 0.29, 38.29], [-10.62, 1.86, 37.61], [-7.96, 0.29, 37.61], [-10.62, 4.98, 37.61], [-7.96, 3.42, 37.61], [-7.95, 0.29, 35.65], [-10.61, 1.86, 35.65], [-7.95, 3.42, 35.65], [-10.61, 4.98, 35.65], [-9.73, 3.42, 34.97], [-7.07, 1.86, 34.97], [-9.73, 0.29, 34.97], [-7.07, 4.98, 34.97], [-7.08, 1.85, 33.02], [-9.73, 3.42, 33.03], [-7.06, 4.98, 33.03], [-9.74, 0.3, 33.02], [-8.85, 4.99, 32.38], [-6.19, 3.41, 32.35], [-8.86, 1.85, 32.33], [-6.2, 0.3, 32.33], [-6.17, 3.41, 30.4], [-8.86, 5.01, 30.44], [-6.2, 0.31, 30.36], [-8.89, 1.83, 30.36], [-7.98, 0.28, 29.71], [-0.0, 1.86, 29.63], [-7.97, 3.42, 29.82], [-10.63, 4.98, 29.81], [-7.99, 3.88, 27.96], [-2.64, 3.46, 51.07], [-5.23, 4.98, 51.06], [-2.64, 0.26, 51.07], [-4.46, 0.39, 50.86], [-1.61, 4.99, 50.86], [-4.46, 3.33, 50.86], [-1.74, 1.86, 50.8], [-1.71, 4.98, 48.83], [-4.39, 0.31, 48.83], [-1.73, 1.86, 48.76], [-4.39, 3.41, 48.83], [-3.52, 1.86, 48.14], [-0.85, 0.29, 48.14], [-3.51, 4.98, 48.17], [-0.84, 3.42, 48.14], [-0.85, 0.29, 46.19], [-3.51, 1.86, 46.19], [-0.85, 3.42, 46.19], [-3.51, 4.98, 46.19], [-2.63, 3.42, 45.51], [-5.3, 4.98, 45.51], [-2.63, 0.29, 45.51], [-5.3, 1.86, 45.51], [-5.29, 4.98, 43.56], [-2.63, 3.42, 43.56], [-5.29, 1.86, 43.56], [-2.63, 0.29, 43.56], [-1.75, 4.98, 42.88], [-4.41, 0.29, 42.88], [-1.75, 1.86, 42.88], [-4.41, 3.42, 42.88], [-4.4, 0.29, 40.92], [-1.74, 4.98, 40.92], [-4.4, 3.42, 40.92], [-1.74, 1.86, 40.92], [-0.86, 0.29, 40.24], [-3.52, 1.86, 40.24], [-0.86, 3.42, 40.24], [-3.52, 4.98, 40.24], [-3.51, 1.86, 38.29], [-0.85, 0.29, 38.29], [-3.51, 4.98, 38.29], [-0.85, 3.42, 38.29], [-5.3, 4.98, 37.61], [-2.63, 3.42, 37.61], [-5.3, 1.86, 37.61], [-2.63, 0.29, 37.61], [-2.63, 3.42, 35.65], [-5.29, 4.98, 35.65], [-2.63, 0.29, 35.65], [-5.29, 1.86, 35.65], [-4.41, 0.29, 34.97], [-1.75, 4.98, 34.97], [-4.41, 3.42, 34.97], [-1.75, 1.86, 34.97], [-1.74, 4.98, 33.02], [-4.42, 0.3, 33.02], [-1.76, 1.85, 33.01], [-4.4, 3.41, 33.01], [-3.53, 1.84, 32.3], [-0.88, 0.3, 32.32], [-3.53, 4.99, 32.36], [-0.87, 3.41, 32.35], [-0.86, 0.31, 30.34], [-3.58, 1.84, 30.28], [-0.85, 3.4, 30.37], [-3.54, 4.98, 30.41], [-2.65, 3.42, 29.86], [-5.32, 4.99, 29.79], [-2.66, 0.27, 29.64], [-5.36, 1.86, 29.62], [-2.64, 5.97, 27.72]], "relaxed_positions_A": [[-4.43, 1.88, 6.53], [-4.44, 5.88, 7.92], [-4.43, 1.48, 8.04], [-6.21, 1.51, 8.65], [-4.44, 3.38, 8.78], [-4.44, 4.91, 9.34], [-6.21, 5.21, 9.8], [-4.44, 0.82, 10.28], [-6.21, 1.13, 10.72], [-6.21, 2.66, 11.25], [-4.44, 4.53, 11.43], [-6.21, 4.57, 12.03], [-6.21, 0.15, 12.16], [-4.44, 1.95, 13.53], [-6.21, 4.15, 13.54], [-4.44, 5.95, 14.91], [-4.44, 1.55, 15.05], [-6.21, 1.56, 15.65], [-4.44, 3.43, 15.81], [-4.44, 4.97, 16.34], [-6.21, 5.29, 16.81], [-4.44, 0.85, 17.25], [-6.21, 1.16, 17.72], [-6.21, 2.71, 18.25], [-4.44, 4.58, 18.41], [-6.21, 4.58, 19.01], [-6.21, 0.19, 19.15], [-4.44, 1.99, 20.52], [-6.21, 4.18, 20.53], [-4.36, 5.99, 21.97], [-4.42, 1.68, 22.05], [-6.18, 1.55, 22.65], [-4.39, 3.46, 22.8], [-4.41, 5.03, 23.33], [-6.18, 5.23, 23.84], [-4.41, 0.79, 24.37], [-6.22, 1.23, 24.65], [-6.19, 2.72, 25.24], [-4.44, 4.57, 25.53], [-6.23, 4.7, 25.82], [-6.25, 0.17, 26.13], [-6.78, 4.13, 27.41], [-0.88, 1.88, 6.53], [-0.89, 5.88, 7.92], [-0.89, 1.48, 8.04], [-2.66, 1.51, 8.65], [-0.89, 3.38, 8.78], [-0.89, 4.91, 9.34], [-2.66, 5.21, 9.8], [-0.89, 0.82, 10.28], [-2.67, 1.13, 10.72], [-2.66, 2.66, 11.25], [-0.89, 4.53, 11.43], [-2.66, 4.57, 12.03], [-2.66, 0.15, 12.16], [-0.89, 1.95, 13.53], [-2.66, 4.15, 13.54], [-0.89, 5.95, 14.91], [-0.89, 1.55, 15.05], [-2.66, 1.56, 15.65], [-0.89, 3.43, 15.81], [-0.89, 4.97, 16.34], [-2.66, 5.29, 16.81], [-0.89, 0.85, 17.25], [-2.66, 1.16, 17.72], [-2.66, 2.71, 18.25], [-0.89, 4.58, 18.41], [-2.66, 4.58, 19.01], [-2.66, 0.19, 19.15], [-0.89, 1.99, 20.52], [-2.66, 4.18, 20.53], [-0.95, 5.99, 21.95], [-0.9, 1.7, 22.05], [-2.66, 1.59, 22.75], [-0.92, 3.47, 22.8], [-0.9, 5.05, 23.31], [-2.65, 5.24, 24.01], [-0.9, 0.78, 24.37], [-2.66, 1.13, 24.69], [-2.65, 2.67, 25.36], [-0.88, 4.57, 25.6], [-2.66, 4.39, 25.86], [-2.68, 0.19, 26.51], [-2.7, 4.49, 27.74], [-7.98, 1.88, 6.53], [-7.99, 5.88, 7.92], [-7.98, 1.48, 8.04], [-9.76, 1.51, 8.65], [-7.99, 3.38, 8.78], [-7.99, 4.91, 9.34], [-9.76, 5.21, 9.8], [-7.99, 0.82, 10.28], [-9.76, 1.13, 10.72], [-9.76, 2.66, 11.25], [-7.99, 4.53, 11.43], [-9.76, 4.57, 12.03], [-9.76, 0.15, 12.16], [-7.99, 1.95, 13.53], [-9.76, 4.15, 13.54], [-7.99, 5.95, 14.91], [-7.99, 1.55, 15.05], [-9.76, 1.56, 15.65], [-7.99, 3.43, 15.81], [-7.99, 4.97, 16.34], [-9.76, 5.29, 16.81], [-7.99, 0.85, 17.25], [-9.76, 1.16, 17.72], [-9.76, 2.71, 18.25], [-7.99, 4.58, 18.41], [-9.76, 4.58, 19.01], [-9.76, 0.19, 19.15], [-7.99, 1.99, 20.52], [-9.76, 4.18, 20.53], [-7.99, 5.98, 21.92], [-7.98, 1.61, 22.03], [-9.79, 1.55, 22.65], [-7.98, 3.42, 22.74], [-7.98, 4.96, 23.28], [-9.79, 5.22, 23.85], [-7.98, 0.88, 24.28], [-9.75, 1.23, 24.65], [-9.78, 2.73, 25.24], [-7.98, 4.62, 25.22], [-9.73, 4.71, 25.83], [-9.7, 0.17, 26.14], [-9.19, 4.12, 27.42], [-7.96, 0.41, 51.05], [-10.56, 1.93, 51.04], [-7.96, 3.45, 51.05], [-9.78, 3.59, 50.85], [-6.93, 1.93, 50.84], [-9.79, 0.27, 50.85], [-7.06, 5.06, 50.79], [-7.04, 1.93, 48.82], [-9.72, 3.5, 48.82], [-7.05, 5.05, 48.75], [-9.72, 0.36, 48.81], [-8.84, 5.05, 48.13], [-6.17, 3.49, 48.13], [-8.83, 1.93, 48.16], [-6.17, 0.37, 48.13], [-6.18, 3.49, 46.18], [-8.84, 5.05, 46.18], [-6.18, 0.36, 46.18], [-8.84, 1.93, 46.18], [-7.96, 0.36, 45.5], [-10.62, 1.93, 45.5], [-7.96, 3.49, 45.5], [-10.62, 5.05, 45.5], [-10.61, 1.93, 43.54], [-7.95, 0.36, 43.54], [-10.61, 5.05, 43.54], [-7.95, 3.49, 43.54], [-7.07, 1.93, 42.86], [-9.73, 3.49, 42.86], [-7.07, 5.05, 42.86], [-9.73, 0.36, 42.86], [-9.72, 3.49, 40.91], [-7.06, 1.93, 40.91], [-9.72, 0.36, 40.91], [-7.06, 5.05, 40.91], [-6.18, 3.49, 40.23], [-8.84, 5.05, 40.23], [-6.18, 0.36, 40.23], [-8.84, 1.93, 40.23], [-8.84, 5.05, 38.27], [-6.18, 3.49, 38.27], [-8.84, 1.93, 38.27], [-6.18, 0.36, 38.27], [-10.62, 1.93, 37.59], [-7.96, 0.36, 37.59], [-10.62, 5.05, 37.59], [-7.96, 3.49, 37.59], [-7.95, 0.36, 35.64], [-10.61, 1.93, 35.64], [-7.95, 3.49, 35.64], [-10.61, 5.05, 35.64], [-9.73, 3.49, 34.96], [-7.07, 1.93, 34.96], [-9.73, 0.36, 34.96], [-7.07, 5.05, 34.96], [-7.09, 1.92, 33.0], [-9.74, 3.48, 33.0], [-7.06, 5.05, 33.01], [-9.75, 0.37, 33.01], [-8.85, 5.06, 32.38], [-6.19, 3.47, 32.35], [-8.87, 1.92, 32.31], [-6.2, 0.36, 32.32], [-6.18, 3.46, 30.4], [-8.85, 5.07, 30.45], [-6.23, 0.39, 30.32], [-8.91, 1.89, 30.35], [-8.0, 0.35, 29.64], [-0.0, 1.91, 29.56], [-7.99, 3.48, 29.84], [-10.62, 5.04, 29.89], [-7.98, 3.93, 27.99], [-2.64, 3.53, 51.05], [-5.23, 5.05, 51.04], [-2.64, 0.33, 51.05], [-4.46, 0.46, 50.85], [-1.6, 5.06, 50.84], [-4.46, 3.4, 50.85], [-1.74, 1.93, 50.79], [-1.71, 5.05, 48.82], [-4.39, 0.38, 48.82], [-1.73, 1.93, 48.75], [-4.39, 3.48, 48.81], [-3.52, 1.93, 48.13], [-0.85, 0.36, 48.13], [-3.51, 5.05, 48.16], [-0.84, 3.5, 48.13], [-0.85, 0.36, 46.18], [-3.51, 1.93, 46.18], [-0.85, 3.49, 46.18], [-3.51, 5.05, 46.18], [-2.63, 3.49, 45.5], [-5.3, 5.05, 45.5], [-2.63, 0.36, 45.5], [-5.3, 1.93, 45.5], [-5.29, 5.05, 43.54], [-2.63, 3.49, 43.54], [-5.29, 1.93, 43.54], [-2.63, 0.36, 43.54], [-1.75, 5.05, 42.86], [-4.41, 0.36, 42.86], [-1.75, 1.93, 42.86], [-4.41, 3.49, 42.86], [-4.4, 0.36, 40.91], [-1.74, 5.05, 40.91], [-4.4, 3.49, 40.91], [-1.74, 1.93, 40.91], [-0.86, 0.36, 40.23], [-3.52, 1.93, 40.23], [-0.86, 3.49, 40.23], [-3.52, 5.05, 40.23], [-3.51, 1.93, 38.27], [-0.85, 0.36, 38.27], [-3.51, 5.05, 38.27], [-0.85, 3.49, 38.27], [-5.3, 5.05, 37.59], [-2.63, 3.49, 37.59], [-5.3, 1.93, 37.59], [-2.63, 0.36, 37.59], [-2.63, 3.49, 35.64], [-5.29, 5.05, 35.64], [-2.63, 0.36, 35.64], [-5.29, 1.93, 35.64], [-4.41, 0.36, 34.96], [-1.75, 5.05, 34.96], [-4.41, 3.49, 34.96], [-1.75, 1.93, 34.96], [-1.74, 5.05, 33.01], [-4.42, 0.37, 32.99], [-1.76, 1.92, 32.99], [-4.41, 3.48, 33.0], [-3.53, 1.93, 32.28], [-0.88, 0.37, 32.31], [-3.53, 5.05, 32.38], [-0.87, 3.49, 32.33], [-0.88, 0.38, 30.32], [-3.59, 1.91, 30.23], [-0.86, 3.45, 30.31], [-3.55, 5.07, 30.43], [-2.66, 3.51, 29.88], [-5.34, 5.06, 29.87], [-2.66, 0.32, 29.62], [-5.38, 1.93, 29.56], [-2.7, 5.9, 27.74]], "largest_force_eV_per_A": 0.089}, "notes_on_the_results": {"warnings": ["The slab of BP carries a field, by which its levels are put 0.40 eV higher at the interface than in its middle. The values are less sure for that.", "Alone, the slab of BP has states deep in its gap, as a face that isn't fully reconstructed does. Its bare levels, the dipole and the work may therefore be far from a real surface's, and so may the line-up where the crystals hardly bond.", "In r²SCAN's narrower gaps the two crystals' bands overlap, so charge that passes between them may make the offsets too small.", "Alone, the slab of BP has rearranged, moving an atom of B by 2.1 Å. Its bare levels are that slab's, and the work is measured against it.", "The comparison with measurements ranked the pairs of endings by their works of separation less the learned potential's costs of cutting their faces, and wasn't repeated with this ranking."]}, "run_times": ["structure search with the learned potential PET-MAD and D3 (270 atoms): 648 s on 16 vCPUs (Intel Xeon).", "r²SCAN+rVV10 potentials and edges of a bulk crystal in our DFT code, 2 runs (2 to 14 atoms): 6 s each on 16 vCPUs (AMD EPYC, Intel Xeon).", "HSE06 band edges of a bulk crystal in our DFT code, 2 runs (2 to 14 atoms): 7 to 11 s each on 16 vCPUs (AMD EPYC, Intel Xeon).", "r²SCAN+rVV10 relaxation of a slab in our DFT code, 5 runs (126 to 270 atoms): 157 to 2,323 s each on 16 vCPUs (AMD EPYC).", "r²SCAN+rVV10 single point of a slab in our DFT code, 5 runs (126 to 270 atoms): 56 to 476 s each on 16 vCPUs (AMD EPYC, Intel Xeon).", "r²SCAN+rVV10 single points of two or three slabs that differ in their far faces, for the ranking, in our DFT code (72 to 80 atoms): 97 s on 16 vCPUs (Intel Xeon).", "HSE06 band edges of V₂O₅, at listed points and over the zone, in our DFT code (14 atoms): 12 s on 16 vCPUs (AMD EPYC).", "HSE06 band edges of BP, at listed points and over the zone, in our DFT code (2 atoms): 7 s on 16 vCPUs (AMD EPYC)."]}